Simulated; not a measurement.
{"series": "Adsorption of the C2 hydrocarbons on hydroxylated α-Al₂O₃(0001), with 15.3 bridging OH per nm²", "what_changes": "the order of the C–C bond", "about": "These values are gathered from the members' own records, and the series may have further members that aren't given here. A pair of members is compared in the methods that have both. The methods disagree on it if two put it in opposite orders, each by more than any stated margin, and it's otherwise too close to tell if one is within that margin. Signs are counted likewise. A percentage is null where the mean size is within the margin. Agreement between methods doesn't show that they're right.", "quantities": [{"quantity": "adsorption energy, in eV", "methods_and_checks": ["Plane-wave PAW DFT, with one adsorbate in a periodic slab's cell. A learned potential proposed the poses, r²SCAN+rVV10 relaxed the best, and the other functionals took its lowest structure, which they relaxed again on metals and left as it was elsewhere, so another form may be lower in them. Each value is for the lowest structure found in which the adsorbate stays whole, counted from the clean slab and the free adsorbate, and is negative for binding. A member that reacted in every start, or in effect in its lowest structure, is missing. Reactions weren't searched for and no barrier was calculated, so a member with no remark on a lower product may be only metastable too. Members can also differ in their cell, as each one's coverage shows, and unlike surfaces in their slab's thickness and in how fully they're ended."], "members": [{"member": "C2H6", "note": "0.7 per nm²; no bond to the surface; its class is unchecked against measurements", "r²SCAN+rVV10": -0.27, "rev-vdW-DF2": -0.24, "RPBE-D3": -0.32, "HSE06-D3": -0.3, "ωB97M-V": -0.29}, {"member": "C2H4", "note": "0.7 per nm²; no bond to the surface; its class is unchecked against measurements", "r²SCAN+rVV10": -0.32, "rev-vdW-DF2": -0.28, "RPBE-D3": -0.36, "HSE06-D3": -0.36, "ωB97M-V": -0.33}, {"member": "C2H2", "note": "0.7 per nm²; no bond to the surface; its class is unchecked against measurements", "r²SCAN+rVV10": -0.35, "rev-vdW-DF2": -0.32, "RPBE-D3": -0.37, "HSE06-D3": -0.38, "ωB97M-V": -0.35}], "agreement": {"margin": 0.05, "all methods": {"on_each_member's_sign": {"agree": 3, "disagree": 0}, "on_each_pair's_order": {"agree": 0, "disagree": 0, "too_close_to_tell": 3}}, "rev-vdW-DF2 against r²SCAN+rVV10": {"on_each_member's_sign": {"agree": 3, "disagree": 0}, "on_each_pair's_order": {"agree": 1, "disagree": 0, "too_close_to_tell": 2}, "mean_difference": 0.0333, "mean_absolute_difference_as_percent_of_the_mean_size": 10.6, "mean_absolute_difference_in_changes_between_members_as_percent_of_their_mean_size": 12.5}, "RPBE-D3 against r²SCAN+rVV10": {"on_each_member's_sign": {"agree": 3, "disagree": 0}, "on_each_pair's_order": {"agree": 0, "disagree": 0, "too_close_to_tell": 3}, "mean_difference": -0.0367, "mean_absolute_difference_as_percent_of_the_mean_size": 11.7, "mean_absolute_difference_in_changes_between_members_as_percent_of_their_mean_size": 37.5}, "HSE06-D3 against r²SCAN+rVV10": {"on_each_member's_sign": {"agree": 3, "disagree": 0}, "on_each_pair's_order": {"agree": 1, "disagree": 0, "too_close_to_tell": 2}, "mean_difference": -0.0333, "mean_absolute_difference_as_percent_of_the_mean_size": 10.6, "mean_absolute_difference_in_changes_between_members_as_percent_of_their_mean_size": 12.5}, "ωB97M-V against r²SCAN+rVV10": {"on_each_member's_sign": {"agree": 3, "disagree": 0}, "on_each_pair's_order": {"agree": 1, "disagree": 0, "too_close_to_tell": 2}, "mean_difference": -0.01, "mean_absolute_difference_as_percent_of_the_mean_size": 3.2, "mean_absolute_difference_in_changes_between_members_as_percent_of_their_mean_size": 25.0}}}]}